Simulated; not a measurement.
{"series": "Diffusion of N along the (10-11)[1-210] symmetric tilt boundary of metals", "what_changes": "the host", "about": "These values are gathered from the members' own records, and the series may have further members that aren't given here. A pair of members is compared in the methods that have both. The methods disagree on it if two put it in opposite orders, each by more than any stated margin, and it's otherwise too close to tell if one is within that margin. Signs are counted likewise. A percentage is null where the mean size is within the margin. Agreement between methods doesn't show that they're right.", "quantities": [{"quantity": "activation energy in the easiest direction, in eV", "methods_and_checks": [{"for": ["Ti (hcp)", "Ru (hcp)"], "about": "r²SCAN forms and saddles in the DFT code, from a learned potential's search, with the other methods as single points on those structures, scaled to their own lattices. They're at 0 K, with one defect in a small periodic cell. Each activation energy counts from the lowest state in its own cell, so a boundary that binds the mover can have a higher one than the crystal and still carry more. H, B, C, N and O were made to travel only as interstitials. This sort missed its lab check, of activation energies in metals. Differences between guests in one metal were off by 0.41 eV, or 148% of their measured size. Differences between metals' self-diffusion were off by 0.50 eV, or 54% of their measured size. Most guests' measurements are of the triple product, which includes segregation, and were compared with the route's top over the guest in the perfect crystal. The median of three of our higher-energy boundaries stood for a polycrystal. Each was taken in its easiest direction, though a real polycrystal needs the harder ones too."}, {"for": ["Co (hcp)"], "about": "Each activation energy counts from the lowest state in its own cell, so a boundary that binds the mover can have a higher one than the crystal and still carry more. H, B, C, N and O were made to travel only as interstitials. This sort missed its lab check, of activation energies in metals. Differences between guests in one metal were off by 0.41 eV, or 148% of their measured size. Differences between metals' self-diffusion were off by 0.50 eV, or 54% of their measured size. Most guests' measurements are of the triple product, which includes segregation, and were compared with the route's top over the guest in the perfect crystal. The median of three of our higher-energy boundaries stood for a polycrystal. Each was taken in its easiest direction, though a real polycrystal needs the harder ones too."}], "members": [{"member": "Ti (hcp)", "r²SCAN": 2.17, "PBEsol": 2.06, "RPBE": 2.0}, {"member": "Co (hcp)"}, {"member": "Ru (hcp)", "r²SCAN": 0.89, "PBEsol": 0.96, "RPBE": 0.81}]}, {"quantity": "segregation energy of the lowest state, in eV (negative where it's bound)", "methods_and_checks": [{"for": ["Ti (hcp)", "Ru (hcp)"], "about": "r²SCAN forms and saddles in the DFT code, from a learned potential's search, with the other methods as single points on those structures, scaled to their own lattices. They're at 0 K, with one defect in a small periodic cell. Each activation energy counts from the lowest state in its own cell, so a boundary that binds the mover can have a higher one than the crystal and still carry more. H, B, C, N and O were made to travel only as interstitials. This sort missed its lab check, of activation energies in metals. Differences between guests in one metal were off by 0.41 eV, or 148% of their measured size. Differences between metals' self-diffusion were off by 0.50 eV, or 54% of their measured size. Most guests' measurements are of the triple product, which includes segregation, and were compared with the route's top over the guest in the perfect crystal. The median of three of our higher-energy boundaries stood for a polycrystal. Each was taken in its easiest direction, though a real polycrystal needs the harder ones too."}, {"for": ["Co (hcp)"], "about": "Each activation energy counts from the lowest state in its own cell, so a boundary that binds the mover can have a higher one than the crystal and still carry more. H, B, C, N and O were made to travel only as interstitials. This sort missed its lab check, of activation energies in metals. Differences between guests in one metal were off by 0.41 eV, or 148% of their measured size. Differences between metals' self-diffusion were off by 0.50 eV, or 54% of their measured size. Most guests' measurements are of the triple product, which includes segregation, and were compared with the route's top over the guest in the perfect crystal. The median of three of our higher-energy boundaries stood for a polycrystal. Each was taken in its easiest direction, though a real polycrystal needs the harder ones too."}], "members": [{"member": "Ti (hcp)", "r²SCAN": -0.06, "PBEsol": -0.04, "RPBE": -0.05}, {"member": "Co (hcp)"}, {"member": "Ru (hcp)", "r²SCAN": -0.69, "PBEsol": -0.71, "RPBE": -0.63}]}, {"quantity": "activation energy in the easiest direction less the perfect crystal's, in eV", "methods_and_checks": [{"for": ["Ti (hcp)", "Ru (hcp)"], "about": "r²SCAN forms and saddles in the DFT code, from a learned potential's search, with the other methods as single points on those structures, scaled to their own lattices. They're at 0 K, with one defect in a small periodic cell. Each activation energy counts from the lowest state in its own cell, so a boundary that binds the mover can have a higher one than the crystal and still carry more. H, B, C, N and O were made to travel only as interstitials. This sort missed its lab check, of activation energies in metals. Differences between guests in one metal were off by 0.41 eV, or 148% of their measured size. Differences between metals' self-diffusion were off by 0.50 eV, or 54% of their measured size. Most guests' measurements are of the triple product, which includes segregation, and were compared with the route's top over the guest in the perfect crystal. The median of three of our higher-energy boundaries stood for a polycrystal. Each was taken in its easiest direction, though a real polycrystal needs the harder ones too."}, {"for": ["Co (hcp)"], "about": "Each activation energy counts from the lowest state in its own cell, so a boundary that binds the mover can have a higher one than the crystal and still carry more. H, B, C, N and O were made to travel only as interstitials. This sort missed its lab check, of activation energies in metals. Differences between guests in one metal were off by 0.41 eV, or 148% of their measured size. Differences between metals' self-diffusion were off by 0.50 eV, or 54% of their measured size. Most guests' measurements are of the triple product, which includes segregation, and were compared with the route's top over the guest in the perfect crystal. The median of three of our higher-energy boundaries stood for a polycrystal. Each was taken in its easiest direction, though a real polycrystal needs the harder ones too."}], "members": [{"member": "Ti (hcp)", "r²SCAN": -0.34, "PBEsol": -0.32, "RPBE": -0.3}, {"member": "Co (hcp)"}, {"member": "Ru (hcp)", "r²SCAN": -0.11, "PBEsol": -0.1, "RPBE": -0.07}]}, {"quantity": "activation energy of that mover's dilute flux in the easiest direction less the perfect crystal's, in eV (with the segregation energy counted)", "methods_and_checks": [{"for": ["Ti (hcp)", "Ru (hcp)"], "about": "r²SCAN forms and saddles in the DFT code, from a learned potential's search, with the other methods as single points on those structures, scaled to their own lattices. They're at 0 K, with one defect in a small periodic cell. Each activation energy counts from the lowest state in its own cell, so a boundary that binds the mover can have a higher one than the crystal and still carry more. H, B, C, N and O were made to travel only as interstitials. This sort missed its lab check, of activation energies in metals. Differences between guests in one metal were off by 0.41 eV, or 148% of their measured size. Differences between metals' self-diffusion were off by 0.50 eV, or 54% of their measured size. Most guests' measurements are of the triple product, which includes segregation, and were compared with the route's top over the guest in the perfect crystal. The median of three of our higher-energy boundaries stood for a polycrystal. Each was taken in its easiest direction, though a real polycrystal needs the harder ones too."}, {"for": ["Co (hcp)"], "about": "Each activation energy counts from the lowest state in its own cell, so a boundary that binds the mover can have a higher one than the crystal and still carry more. H, B, C, N and O were made to travel only as interstitials. This sort missed its lab check, of activation energies in metals. Differences between guests in one metal were off by 0.41 eV, or 148% of their measured size. Differences between metals' self-diffusion were off by 0.50 eV, or 54% of their measured size. Most guests' measurements are of the triple product, which includes segregation, and were compared with the route's top over the guest in the perfect crystal. The median of three of our higher-energy boundaries stood for a polycrystal. Each was taken in its easiest direction, though a real polycrystal needs the harder ones too."}], "members": [{"member": "Ti (hcp)", "r²SCAN": -0.4, "PBEsol": -0.36, "RPBE": -0.35}, {"member": "Co (hcp)"}, {"member": "Ru (hcp)", "r²SCAN": -0.8, "PBEsol": -0.81, "RPBE": -0.7}]}]}